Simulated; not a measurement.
{"property": "segregation of a dopant, solute or vacancy to a planar fault", "host": "Ta", "host_structure": "bcc", "fault": "top of the slip by 1/2[1 -1 1] on (1 1 0)", "guest": "Bi on a site of Ta", "series": ["Guests on sites of Ta at the top of the slip by 1/2[1 -1 1] on (1 1 0) in bcc Ta"], "definition": "A segregation energy is that of the cell with the guest at a site, less that with it at the reference, 10.6 Å from the fault's middle. A negative one means that the fault binds the guest. The crystal has slipped by 0.50 of the vector, where its energy is highest, so a negative one lowers the barrier to slip.", "method": "r²SCAN, with plane waves and PAW, in a fixed periodic cell of 108 sites, in which the faults lie 21 Å apart and the guest 9.3 Å from its images. The learned potential PET-MAD, which knows no charge, relaxed 15 starts, with the guest or its neighbours pushed off each site. r²SCAN relaxed every atom, from each ideal site, keeping each start's symmetry, with each atomic plane's centre held sideways. The plane waves faded out smoothly about a cutoff of 330 eV, with Gaussian smearing of 0.2 eV, and energies are taken to zero width. It was relaxed on 4×3×1 k-points, and its energy is on 7×6×2 (generalised). The DFT code's search for lower electronic states ran on each final structure, on the coarser mesh, and included magnetic ones. PBEsol and RPBE repeated the main sites as single points on r²SCAN's structures, at 300 and 300 eV. The structures were scaled by 0.993 for PBEsol and 1.010 for RPBE, which brings the pure host to that functional's own volume. There is no spin–orbit coupling, and no vibration or temperature. Neighbours are listed out to 3.49 Å, or to 1.22 times the nearest one's distance if that is more.", "known_errors": "These segregation energies haven't been checked against measurements. Wider or longer cells, or denser k-meshes, moved the energies of ten substitutional solutes in nonmagnetic elemental metals by 0.005 eV (5%) on average, and at most by 0.02. Larger cells weren't tried in compounds. A search with three times the starts and no symmetry changed one of 13 cases drawn at random, none of them an interstitial, by over 0.01 eV. That was Ni in TiN, by 0.06, which can leave its site in several directions. A metal's expansion is an estimate, corrected by the finer mesh's stress and a guessed stiffness, and can differ by 0.05 Å from its relaxed structure's.", "segregation_energy_on_the_site_nearest_the_fault's_middle_eV": {"r2SCAN": -0.122, "PBEsol": -0.135, "RPBE": -0.149}, "agreement": "The methods agree on the sign. They span 0.027, or 20% of their mean size.", "sites": [{"height_ang": -1.24, "segregation_energy_eV": {"r2SCAN": -0.122, "PBEsol": -0.135, "RPBE": -0.149}, "r2SCAN": {"without_the_guest": {"neighbours_ang": "6 Ta at 2.863, 2 Ta at 2.870, 2 Ta at 3.305, 2 Ta at 3.312", "bader_charge_e": -0.02}, "neighbours_ang": "2 Ta at 2.933, 2 Ta at 2.949, 1 Ta at 2.956, 2 Ta at 2.963, 1 Ta at 2.970, 1 Ta at 3.261, 1 Ta at 3.269, 1 Ta at 3.305, 1 Ta at 3.318", "move_off_the_site_ang": 0.1, "bader_charge_e": -0.86, "segregation_on_the_coarser_mesh_eV": -0.118}}, {"height_ang": -3.59, "segregation_energy_eV": {"r2SCAN": 0.179, "PBEsol": 0.195, "RPBE": 0.168}, "r2SCAN": {"without_the_guest": {"neighbours_ang": "2 Ta at 2.848, 4 Ta at 2.862, 2 Ta at 2.870, 2 Ta at 3.292, 2 Ta at 3.305, 2 Ta at 3.312", "bader_charge_e": 0.02}, "neighbours_ang": "1 Ta at 2.951, 3 Ta at 2.959, 2 Ta at 2.966, 2 Ta at 2.993, 2 Ta at 3.306, 2 Ta at 3.313, 2 Ta at 3.351", "move_off_the_site_ang": 0.01, "bader_charge_e": -0.84, "segregation_on_the_coarser_mesh_eV": 0.163}}, {"height_ang": -5.91, "segregation_energy_eV": {"r2SCAN": 0.145}, "r2SCAN": {"without_the_guest": {"neighbours_ang": "2 Ta at 2.848, 4 Ta at 2.862, 2 Ta at 2.867, 2 Ta at 3.292, 4 Ta at 3.307", "bader_charge_e": 0.01}, "neighbours_ang": "2 Ta at 2.957, 1 Ta at 2.963, 5 Ta at 2.971, 2 Ta at 3.314, 1 Ta at 3.323, 2 Ta at 3.331, 1 Ta at 3.336", "move_off_the_site_ang": 0.03, "bader_charge_e": -0.85, "segregation_on_the_coarser_mesh_eV": 0.175}}, {"height_ang": -8.25, "segregation_energy_eV": {"r2SCAN": 0.009}, "r2SCAN": {"without_the_guest": {"neighbours_ang": "6 Ta at 2.862, 2 Ta at 2.867, 6 Ta at 3.306", "bader_charge_e": 0.0}, "neighbours_ang": "2 Ta at 2.965, 2 Ta at 2.970, 4 Ta at 2.982, 2 Ta at 3.322, 3 Ta at 3.330, 1 Ta at 3.336", "move_off_the_site_ang": 0.0, "bader_charge_e": -0.85, "segregation_on_the_coarser_mesh_eV": 0.023}}, {"height_ang": -10.59, "role": "the reference", "stands_at_eV": 0.0, "r2SCAN": {"without_the_guest": {"neighbours_ang": "8 Ta at 2.862, 6 Ta at 3.305", "bader_charge_e": 0.0}, "neighbours_ang": "2 Ta at 2.967, 2 Ta at 2.973, 4 Ta at 2.980, 2 Ta at 3.316, 4 Ta at 3.332", "move_off_the_site_ang": 0.0, "bader_charge_e": -0.85}}], "change_in_the_fault's_energy_for_each_percent_of_those_sites_mJ_per_m2": {"about": "It's an estimate for dilute guests spread at random, with no segregation. One part sums the energies on the 6 atomic planes of Ta nearest the fault, and is uncertain by about 1.1, from the reference alone. The other is from the fault's own stress, as each per cent changes the lattice by +0.112%, taken as alike along all axes.", "r2SCAN": 9.7, "its_parts": {"from_the_sites": 8.4, "from_the_lattice": 1.3}}, "relaxation_volume_at_the_reference_from_the_cell's_pressure_r2SCAN_ang3": 6.1, "clean_fault_r2SCAN": {"energy_mJ_per_m2": 765, "expansion_along_the_normal_ang": 0.14, "volume_for_each_site_ang3": 18.17}, "perfect_crystal_r2SCAN": {"space_group": "Im-3m (229)", "unstrained_cell_to_which_the_indices_refer": {"a_ang": 3.305, "b_ang": 3.305, "c_ang": 3.305, "alpha": 90.0, "beta": 90.0, "gamma": 90.0}, "bulk_modulus_at_fixed_shape_and_sites_GPa": 200}, "structures_r2SCAN": {"about": "The atoms are those nearest the guest, in Å from it, with z along the fault's normal.", "cell_ang": [[7.633, -5.397, 0.0], [1.908, 10.794, 0.0], [-1.431, 0.0, 21.175]], "at_a_height_of_-1.24_ang": ["Bi 0.000 0.000 0.000", "Ta -1.002 -1.394 -2.375", "Ta 0.998 1.410 -2.372", "Ta 2.946 -0.010 0.092", "Ta -2.950 0.018 0.090", "Ta 0.953 -2.795 0.113", "Ta 1.440 0.041 2.588", "Ta -0.958 2.803 0.121", "Ta -1.456 -0.019 2.589", "Ta 1.915 -1.354 -2.266", "Ta -1.922 1.367 -2.263", "Ta -1.924 -2.686 0.094", "Ta 1.918 2.705 0.098", "Ta -0.496 -2.767 2.613", "Ta 0.492 2.776 2.622", "Ta 2.365 -2.667 2.600", "Ta -2.374 2.687 2.604", "Ta -0.003 0.006 -4.609", "Ta 0.000 -4.045 -2.240", "Ta -0.006 4.055 -2.236", "Ta 3.825 1.352 -2.256", "Ta -3.830 -1.340 -2.259", "Ta -3.819 2.701 0.130", "Ta -4.284 0.018 2.604", "Ta -3.343 -2.701 2.593", "Ta 3.344 2.706 2.596", "Ta 0.483 -1.337 4.925", "Ta -0.488 1.344 4.926"], "at_the_reference": ["Bi 0.000 0.000 0.000", "Ta 2.967 -0.001 -0.002", "Ta -2.967 0.001 0.002", "Ta -0.992 2.803 0.000", "Ta 0.992 -2.803 0.000", "Ta 0.993 1.397 -2.437", "Ta -0.993 -1.397 2.437", "Ta 0.989 1.398 2.440", "Ta -0.989 -1.398 -2.440", "Ta 1.913 2.708 0.000", "Ta -1.913 -2.708 0.000", "Ta -1.917 1.359 -2.359", "Ta 1.917 -1.359 2.359", "Ta -1.921 1.363 2.358", "Ta 1.921 -1.363 -2.358", "Ta 3.816 -2.699 0.000", "Ta 3.820 1.340 2.348", "Ta -3.820 -1.340 -2.348", "Ta 3.821 1.344 -2.349", "Ta -3.821 -1.344 2.349", "Ta -0.007 4.054 2.347", "Ta -0.009 4.053 -2.348", "Ta 0.009 -4.053 2.348", "Ta 0.007 -4.054 -2.347", "Ta 0.001 0.000 -4.693", "Ta -0.001 0.000 4.693"]}, "run_times": ["r²SCAN relaxation of the perfect crystal, in the DFT code (1 atoms): 18 s on 8 vCPUs (AMD EPYC).", "r²SCAN single points of the perfect crystal, in the DFT code (9 atoms): 131 s on 8 vCPUs (AMD EPYC).", "r²SCAN relaxations and single points along a slip, in the DFT code (9 atoms): 742 s on 16 vCPUs (AMD EPYC).", "a search of a guest's sites and forms on the learned potential PET-MAD (108 atoms): 38 s on 16 vCPUs (AMD EPYC).", "r²SCAN runs of the wide cell without a guest, in the DFT code, 2 runs (108 atoms): 359 to 974 s each on 16 vCPUs (AMD EPYC).", "r²SCAN relaxation and single point of a guest at one site, in the DFT code, 5 runs (108 atoms): 2,567 to 5,480 s each on 16 vCPUs (AMD EPYC, AMD EPYC 9755, Intel Xeon).", "PBEsol search for the perfect crystal's volume, in the DFT code (1 atoms): 7 s on 8 vCPUs (AMD EPYC).", "PBEsol single points on r²SCAN's structures, in the DFT code, 3 runs (108 atoms): 1,199 to 1,804 s each on 16 vCPUs (AMD EPYC 9755, Intel Xeon 6975P-C).", "RPBE search for the perfect crystal's volume, in the DFT code (1 atoms): 6 s on 8 vCPUs (AMD EPYC).", "RPBE single points on r²SCAN's structures, in the DFT code, 3 runs (108 atoms): 1,215 to 1,603 s each on 16 vCPUs (AMD EPYC, AMD EPYC 9755)."]}